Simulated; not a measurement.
{"material": "P4/nmm LiOH(001) on Fd-3m Ge(100)", "family": "junctions of semiconductors and insulators", "design": {"substrate": "Ge", "film": "LiOH", "fit": 1}, "method": "One abrupt interface between two stoichiometric slabs in vacuum, at 0 K, with the film strained to the substrate. Indices are on the axes of each space group's standard setting. Each crystal was relaxed beforehand in r²SCAN+rVV10 in VASP. The learned potential PET-MAD ranked its faces and endings, and with D3 chose the arrangement, and but for magnetic metals and some other magnets set the film's thinning and inner displacements and each slab's far face, which DFT holds as they are. r²SCAN+rVV10 in our DFT code (PAW, 480 eV, dipole correction) relaxed up to 6 Å on each side of the interface, and the same atoms of each slab alone, for up to three pairs of endings. The values are those of the pair with the highest work of separation less the cost of its two cuts, which is the potential's less what the bare slabs gain in DFT. Band edges are those of the unstrained bulk crystals in HSE06, plus any spin–orbit shift from r²SCAN in VASP, lined up by the atoms' potentials in each slab's middle, and followed to the interface along any field there.", "check_against_measurements": {"summary": "The valence offsets were compared with published measurements on 103 pairs, whatever face was measured, and the conduction offsets on 40, many of them derived from measured gaps. They were 0.91 and 0.93 eV off (root mean square). Half of the valence offsets were within 0.38 eV, but 19 missed by over 1 eV, and the worst by 3.9 eV. Sorted afterwards, those with a face that is said to be made neutral by a partly filled plane, or with a warning of a field, did no better than predicting no change, and those with a gap of over 6 eV were about 1.2 eV off. The work and the dipole are unchecked. About a fifth of the library was added after this comparison: most of its magnets, ordered alloys and semimetals, every crystal of over 24 atoms, and those with Pr, Nd or a noble gas.", "properties": {"valence offset": {"bar": "missed, with a mean error in a change of 0.92 eV, against a bar of 0.35 and 1.76 for predicting no change", "least_change_taken_as_resolved": "0.95 eV"}, "conduction offset": {"bar": "missed, with a mean error in a change of 0.70 eV, against a bar of 0.35 and 1.42 for predicting no change", "least_change_taken_as_resolved": "0.95 eV"}}}, "known_limit": "Our DFT code often warns that a k-mesh, which is shifted off Γ, lacks the crystal's symmetry. For 107 bulk crystals with that warning, the HSE06 gaps were within 0.1 eV of VASP's. Its effect on the slabs is untested.", "warnings": ["Nothing tests how far the two crystals would react in time, or whether this interface could be grown. Other faces, endings or oxygen contents can give very different values."], "substrate": {"formula": "Ge", "space_group": "Fd-3m", "lattice_lengths_A": [5.658, 5.658, 5.658], "face": "(100)", "cells_in_the_ending": 1, "outer_planes_before_relaxing": "Ge, Ge at 1.4 Å, Ge at 2.8 Å", "hse06_gap_eV": 0.67, "r2scan_rvv10_gap_without_spin_orbit_coupling_eV": 0.44, "spin_orbit_coupling_included": true, "bare_ionisation_energy_eV": 4.55, "bare_electron_affinity_eV": 3.88}, "film": {"formula": "LiOH", "space_group": "P4/nmm", "lattice_lengths_A": [3.505, 3.505, 4.086], "face": "(001)", "cells_in_the_ending": 1, "outer_planes_before_relaxing": "H, O at 1.0 Å, Li₂ at 1.8 Å, O at 2.6 Å", "on_the_relaxed_bare_face": "each element's outermost atom lies at a depth of 0.0 Å for H, 1.0 Å for O and 1.8 Å for Li", "note": "The lattice lengths are the unstrained crystal's, and the bare levels the strained film's.", "hse06_gap_eV": 6.19, "r2scan_rvv10_gap_without_spin_orbit_coupling_eV": 4.93, "spin_orbit_coupling_included": false, "bare_ionisation_energy_eV": 6.05, "bare_electron_affinity_eV": -0.14}, "fit": "5 cells of LiOH(001) on 4 of Ge(100), with [2-10] along [011], in 64.0 Å² and 222 atoms; the film is strained by +2.1% and +2.1% in the plane and −1.9% along its normal", "values": {"valence_offset_eV": -2.11, "conduction_offset_eV": 3.41, "work_of_separation_J_per_m2": 0.2, "shortest_distance_across_A": 2.59, "interface_dipole_eV": -0.61, "alignment": "straddling (type I), with the lower conduction edge in Ge and the higher valence edge in Ge"}, "standard_errors": {}, "definitions": {"valence_offset_eV": "The film's valence edge less the substrate's.", "conduction_offset_eV": "The film's conduction edge less the substrate's.", "work_of_separation_J_per_m2": "The energy to part the interface into two relaxed slabs, with the film still strained.", "shortest_distance_across_A": "The shortest distance between an atom of the substrate and one of the film.", "interface_dipole_eV": "How far joining raises the film's levels against the substrate's, from where a common vacuum level puts them."}, "search": ["the learned potential PET-MAD, with D3's dispersion, relaxed 32 placings, and has a work of separation of 0.28 J/m² for this one", "Ge ends, before relaxing and in one cell of its face, in Ge, Ge at 1.4 Å, Ge at 2.8 Å", "LiOH ends, before relaxing and in one cell of its face, in H, O at 1.0 Å, Li₂ at 1.8 Å, O at 2.6 Å", "the far face of Ge, away from the interface, is capped with hydrogen, which the count of atoms includes"], "other_endings": [], "bonding": "shortest distance across 2.59 Å (H–Ge, the film's atom first); contacts within 1.17 times their covalent radii and 0.7 Å of both atoms' shortest: none", "structure": {"cell_A": [[8.002, 0.0, 0.0], [0.0, 8.002, 0.0], [0.0, 0.0, 57.6]], "symbols": "Ge Ge Ge Ge Ge Ge Ge Ge Ge Ge Ge Ge Ge Ge Ge Ge H H Ge Ge Ge Ge Ge Ge Ge Ge Ge Ge Ge Ge Ge Ge Ge Ge H H Ge Ge Ge Ge Ge Ge Ge Ge Ge Ge Ge Ge Ge Ge Ge Ge H H Ge Ge Ge Ge Ge Ge Ge Ge Ge Ge Ge Ge Ge Ge Ge Ge H H H O Li Li O H H O Li Li O H H O Li Li O H H O Li Li O H H O Li Li O H H O Li Li O H H O Li Li O H H O Li Li O H H O Li Li O H H O Li Li O H H O Li Li O H H O Li Li O H H O Li Li O H H O Li Li O H H O Li Li O H H O Li Li O H H O Li Li O H H O Li Li O H H O Li Li O H H O Li Li O H H O Li Li O H H O Li Li O H H O Li Li O H H O Li Li O H H O Li Li O H", "substrate_atoms": 72, "positions_from_the_learned_potential_A": [[0.01, 2.01, 7.97], [0.0, 0.01, 9.35], [2.0, 0.0, 10.76], [2.0, 2.0, 12.18], [-0.0, 2.0, 13.59], [-0.0, 4.0, 15.01], [2.0, 4.0, 16.42], [2.0, 2.0, 17.84], [0.0, 2.0, 19.25], [0.0, 0.0, 20.67], [2.0, -0.0, 22.08], [2.0, 2.0, 23.49], [8.0, 2.0, 24.85], [8.0, 8.0, 26.22], [1.89, 7.9, 27.8], [1.06, 2.02, 28.7], [1.19, 2.02, 7.02], [6.81, 2.01, 7.03], [0.01, 6.01, 7.97], [0.0, 4.01, 9.35], [2.0, 4.01, 10.76], [2.0, 6.01, 12.18], [-0.0, 6.0, 13.59], [-0.0, 8.0, 15.01], [2.0, 8.0, 16.42], [2.0, 6.0, 17.84], [0.0, 6.0, 19.25], [-0.0, 4.0, 20.67], [2.0, 4.0, 22.08], [2.0, 6.0, 23.49], [8.0, 6.0, 24.85], [8.0, 4.0, 26.24], [1.9, 4.13, 27.81], [1.34, 6.02, 29.4], [1.19, 6.02, 7.02], [6.81, 6.01, 7.03], [4.01, 2.01, 7.97], [4.0, 0.01, 9.35], [6.0, 0.0, 10.76], [6.0, 2.0, 12.18], [4.0, 2.0, 13.59], [4.0, 4.0, 15.01], [6.0, 4.0, 16.42], [6.0, 2.0, 17.84], [4.0, 2.0, 19.25], [4.0, -0.0, 20.67], [6.0, -0.0, 22.08], [6.0, 2.0, 23.49], [3.99, 2.0, 24.99], [3.99, 8.0, 26.47], [6.09, 0.09, 27.8], [6.64, 1.97, 29.39], [5.2, 2.02, 7.02], [2.81, 2.01, 7.03], [4.01, 6.01, 7.97], [4.0, 4.01, 9.35], [6.0, 4.01, 10.76], [6.0, 6.01, 12.18], [4.0, 6.0, 13.59], [4.0, 8.0, 15.01], [6.0, 8.0, 16.42], [6.0, 6.0, 17.84], [4.0, 6.0, 19.25], [4.0, 4.0, 20.67], [6.0, 4.0, 22.08], [6.0, 6.0, 23.49], [4.01, 6.0, 24.99], [3.99, 4.0, 26.47], [6.08, 3.86, 27.81], [6.93, 5.97, 28.69], [5.2, 6.02, 7.02], [2.81, 6.01, 7.03], [5.59, 4.81, 50.58], [5.6, 4.81, 49.62], [4.79, 6.41, 48.81], [3.99, 4.01, 48.81], [3.2, 5.61, 48.0], [3.19, 5.6, 47.04], [5.58, 4.81, 46.6], [5.59, 4.81, 45.64], [4.79, 6.41, 44.83], [3.99, 4.01, 44.83], [3.19, 5.61, 44.02], [3.19, 5.61, 43.05], [5.59, 4.81, 42.59], [5.59, 4.81, 41.63], [4.79, 6.41, 40.82], [3.99, 4.01, 40.82], [3.19, 5.61, 40.01], [3.19, 5.61, 39.04], [5.59, 4.81, 38.58], [5.59, 4.81, 37.62], [4.79, 6.41, 36.81], [3.99, 4.01, 36.81], [3.19, 5.61, 36.0], [3.18, 5.6, 35.04], [5.66, 4.84, 34.64], [5.63, 4.83, 33.68], [4.79, 6.41, 32.86], [3.99, 4.0, 32.91], [3.21, 5.59, 32.15], [3.11, 5.61, 31.19], [7.19, 1.6, 50.58], [7.2, 1.61, 49.62], [6.39, 3.21, 48.81], [5.59, 0.81, 48.81], [4.8, 2.41, 48.0], [4.79, 2.4, 47.04], [7.18, 1.61, 46.6], [7.19, 1.61, 45.64], [6.39, 3.21, 44.83], [5.59, 0.81, 44.83], [4.79, 2.41, 44.02], [4.79, 2.41, 43.05], [7.19, 1.61, 42.59], [7.19, 1.61, 41.63], [6.39, 3.21, 40.82], [5.59, 0.81, 40.82], [4.79, 2.41, 40.01], [4.79, 2.41, 39.04], [7.19, 1.61, 38.58], [7.19, 1.61, 37.62], [6.39, 3.21, 36.81], [5.59, 0.81, 36.81], [4.79, 2.41, 36.0], [4.77, 2.4, 35.04], [7.27, 1.57, 34.6], [7.23, 1.59, 33.64], [6.4, 3.21, 32.87], [5.59, 0.82, 32.88], [4.77, 2.42, 32.15], [4.87, 2.4, 31.19], [2.39, 3.2, 50.58], [2.39, 3.21, 49.62], [1.59, 4.81, 48.81], [0.79, 2.41, 48.81], [8.0, 4.01, 48.0], [7.99, 4.0, 47.04], [2.38, 3.21, 46.6], [2.39, 3.21, 45.64], [1.59, 4.81, 44.83], [0.79, 2.41, 44.83], [7.99, 4.01, 44.02], [7.99, 4.01, 43.05], [2.39, 3.21, 42.59], [2.39, 3.21, 41.63], [1.59, 4.81, 40.82], [0.79, 2.41, 40.82], [7.99, 4.01, 40.01], [7.99, 4.01, 39.04], [2.39, 3.21, 38.58], [2.39, 3.21, 37.62], [1.59, 4.81, 36.81], [0.79, 2.41, 36.81], [7.99, 4.01, 36.0], [7.98, 4.01, 35.04], [2.28, 3.15, 34.63], [2.35, 3.18, 33.68], [1.58, 4.8, 32.87], [0.79, 2.4, 32.77], [7.99, 4.01, 32.04], [7.99, 4.01, 31.08], [3.99, 0.0, 50.58], [3.99, 0.01, 49.62], [3.19, 1.61, 48.81], [2.39, 7.21, 48.81], [1.6, 0.81, 48.0], [1.59, 0.8, 47.04], [3.98, 0.01, 46.6], [3.99, 0.01, 45.64], [3.19, 1.61, 44.83], [2.39, 7.21, 44.83], [1.59, 0.81, 44.02], [1.59, 0.81, 43.05], [3.99, 0.01, 42.59], [3.99, 0.01, 41.63], [3.19, 1.61, 40.82], [2.39, 7.21, 40.82], [1.59, 0.81, 40.01], [1.59, 0.81, 39.04], [3.99, 0.01, 38.58], [3.99, 0.01, 37.62], [3.19, 1.61, 36.81], [2.39, 7.21, 36.81], [1.59, 0.81, 36.0], [1.59, 0.81, 35.04], [3.97, 8.0, 34.65], [3.99, 0.01, 33.7], [3.19, 1.6, 32.86], [2.39, 7.2, 32.88], [1.62, 0.79, 32.01], [1.69, 0.7, 31.06], [0.79, 6.41, 50.58], [0.79, 6.41, 49.62], [7.99, 0.01, 48.81], [7.19, 5.61, 48.81], [6.4, 7.21, 48.0], [6.39, 7.21, 47.04], [0.78, 6.41, 46.6], [0.79, 6.41, 45.64], [7.99, 0.01, 44.83], [7.19, 5.61, 44.83], [6.39, 7.21, 44.02], [6.39, 7.21, 43.05], [0.79, 6.41, 42.59], [0.79, 6.41, 41.63], [7.99, 0.01, 40.82], [7.19, 5.61, 40.82], [6.39, 7.21, 40.01], [6.39, 7.21, 39.04], [0.79, 6.41, 38.58], [0.79, 6.41, 37.62], [7.99, 0.01, 36.81], [7.19, 5.61, 36.81], [6.39, 7.21, 36.0], [6.37, 7.2, 35.04], [0.69, 6.43, 34.6], [0.76, 6.42, 33.64], [7.99, 0.01, 32.77], [7.18, 5.62, 32.78], [6.36, 7.22, 32.02], [6.29, 7.3, 31.07]], "relaxed_positions_A": [[0.01, 2.01, 7.97], [0.0, 0.01, 9.35], [2.0, 0.0, 10.76], [2.0, 2.0, 12.18], [0.0, 2.0, 13.59], [0.0, 4.0, 15.01], [2.0, 4.0, 16.42], [2.0, 2.0, 17.84], [0.0, 2.0, 19.25], [0.0, 0.0, 20.67], [2.0, 0.0, 22.08], [2.0, 2.0, 23.49], [7.99, 2.0, 24.86], [8.0, 8.0, 26.25], [1.93, 7.89, 27.81], [1.06, 2.02, 28.65], [1.19, 2.02, 7.02], [6.81, 2.01, 7.03], [0.01, 6.01, 7.97], [0.0, 4.01, 9.35], [2.0, 4.01, 10.76], [2.0, 6.01, 12.18], [0.0, 6.0, 13.59], [0.0, 8.0, 15.01], [2.0, 8.0, 16.42], [2.0, 6.0, 17.84], [0.0, 6.0, 19.25], [0.0, 4.0, 20.67], [2.0, 4.0, 22.08], [2.0, 6.0, 23.49], [8.01, 6.0, 24.86], [8.0, 4.0, 26.27], [1.94, 4.15, 27.84], [1.34, 6.03, 29.42], [1.19, 6.02, 7.02], [6.81, 6.01, 7.03], [4.01, 2.01, 7.97], [4.0, 0.01, 9.35], [6.0, 0.0, 10.76], [6.0, 2.0, 12.18], [4.0, 2.0, 13.59], [4.0, 4.0, 15.01], [6.0, 4.0, 16.42], [6.0, 2.0, 17.84], [4.0, 2.0, 19.25], [4.0, 0.0, 20.67], [6.0, 0.0, 22.08], [6.0, 2.0, 23.49], [3.99, 2.0, 24.98], [4.0, 8.0, 26.45], [6.07, 0.12, 27.81], [6.66, 1.97, 29.43], [5.2, 2.02, 7.02], [2.81, 2.01, 7.03], [4.01, 6.01, 7.97], [4.0, 4.01, 9.35], [6.0, 4.01, 10.76], [6.0, 6.01, 12.18], [4.0, 6.0, 13.59], [4.0, 8.0, 15.01], [6.0, 8.0, 16.42], [6.0, 6.0, 17.84], [4.0, 6.0, 19.25], [4.0, 4.0, 20.67], [6.0, 4.0, 22.08], [6.0, 6.0, 23.49], [4.01, 6.0, 24.98], [4.0, 4.0, 26.46], [6.06, 3.85, 27.84], [6.94, 5.98, 28.65], [5.2, 6.02, 7.02], [2.81, 6.01, 7.03], [5.59, 4.8, 50.66], [5.59, 4.81, 49.7], [4.79, 6.41, 48.89], [3.99, 4.01, 48.89], [3.19, 5.61, 48.08], [3.18, 5.6, 47.12], [5.58, 4.8, 46.68], [5.58, 4.81, 45.72], [4.78, 6.41, 44.91], [3.98, 4.01, 44.91], [3.18, 5.61, 44.1], [3.18, 5.61, 43.13], [5.58, 4.81, 42.67], [5.58, 4.81, 41.71], [4.78, 6.41, 40.9], [3.98, 4.01, 40.9], [3.18, 5.61, 40.09], [3.18, 5.61, 39.12], [5.58, 4.81, 38.66], [5.58, 4.81, 37.7], [4.78, 6.41, 36.89], [3.98, 4.01, 36.89], [3.18, 5.61, 36.08], [3.18, 5.6, 35.12], [5.7, 4.85, 34.63], [5.64, 4.83, 33.67], [4.8, 6.41, 32.87], [3.99, 4.0, 32.94], [3.22, 5.59, 32.13], [3.2, 5.57, 31.17], [7.19, 1.6, 50.66], [7.19, 1.61, 49.7], [6.39, 3.21, 48.89], [5.59, 0.81, 48.89], [4.79, 2.41, 48.08], [4.78, 2.4, 47.12], [7.18, 1.6, 46.68], [7.18, 1.61, 45.72], [6.38, 3.21, 44.91], [5.58, 0.8, 44.91], [4.78, 2.41, 44.1], [4.78, 2.41, 43.13], [7.18, 1.61, 42.67], [7.18, 1.61, 41.71], [6.38, 3.21, 40.9], [5.58, 0.8, 40.9], [4.78, 2.41, 40.09], [4.78, 2.41, 39.12], [7.18, 1.61, 38.66], [7.18, 1.61, 37.7], [6.38, 3.21, 36.89], [5.58, 0.8, 36.89], [4.78, 2.41, 36.08], [4.78, 2.41, 35.12], [7.28, 1.58, 34.57], [7.23, 1.59, 33.61], [6.4, 3.21, 32.84], [5.58, 0.82, 32.88], [4.76, 2.42, 32.13], [4.78, 2.44, 31.17], [2.39, 3.2, 50.66], [2.39, 3.21, 49.7], [1.59, 4.81, 48.89], [0.79, 2.41, 48.89], [7.99, 4.01, 48.08], [7.98, 4.0, 47.12], [2.38, 3.2, 46.68], [2.38, 3.21, 45.72], [1.58, 4.81, 44.91], [0.78, 2.41, 44.91], [7.98, 4.01, 44.1], [7.99, 4.01, 43.13], [2.38, 3.21, 42.67], [2.38, 3.21, 41.71], [1.58, 4.81, 40.9], [0.78, 2.41, 40.9], [7.98, 4.01, 40.09], [7.99, 4.01, 39.12], [2.38, 3.21, 38.66], [2.38, 3.21, 37.7], [1.58, 4.81, 36.89], [0.78, 2.41, 36.89], [7.98, 4.01, 36.08], [7.98, 4.01, 35.12], [2.27, 3.15, 34.62], [2.34, 3.18, 33.67], [1.58, 4.8, 32.85], [0.79, 2.39, 32.74], [7.99, 4.01, 31.98], [7.99, 4.01, 31.02], [3.99, 0.0, 50.66], [3.99, 0.01, 49.7], [3.19, 1.61, 48.89], [2.39, 7.21, 48.89], [1.59, 0.81, 48.08], [1.58, 0.8, 47.12], [3.98, 0.0, 46.68], [3.98, 0.01, 45.72], [3.18, 1.61, 44.91], [2.38, 7.21, 44.91], [1.58, 0.81, 44.1], [1.58, 0.81, 43.13], [3.98, 0.01, 42.67], [3.98, 0.01, 41.71], [3.18, 1.61, 40.9], [2.38, 7.21, 40.9], [1.58, 0.81, 40.09], [1.58, 0.81, 39.12], [3.98, 0.01, 38.66], [3.98, 0.01, 37.7], [3.18, 1.61, 36.89], [2.38, 7.21, 36.89], [1.58, 0.81, 36.08], [1.59, 0.8, 35.12], [3.99, 8.01, 34.65], [3.99, 0.0, 33.69], [3.18, 1.6, 32.86], [2.4, 7.19, 32.88], [1.62, 0.79, 31.97], [1.74, 0.6, 31.03], [0.79, 6.4, 50.66], [0.79, 6.41, 49.7], [7.99, 0.01, 48.89], [7.19, 5.61, 48.89], [6.39, 7.21, 48.08], [6.38, 7.2, 47.12], [0.77, 6.4, 46.68], [0.78, 6.41, 45.72], [7.98, 0.01, 44.91], [7.18, 5.61, 44.91], [6.38, 7.21, 44.1], [6.39, 7.21, 43.13], [0.78, 6.41, 42.67], [0.78, 6.41, 41.71], [7.98, 0.01, 40.9], [7.18, 5.61, 40.9], [6.38, 7.21, 40.09], [6.39, 7.21, 39.12], [0.78, 6.41, 38.66], [0.78, 6.41, 37.7], [7.98, 0.01, 36.89], [7.18, 5.61, 36.89], [6.38, 7.21, 36.08], [6.38, 7.21, 35.12], [0.69, 6.43, 34.57], [0.75, 6.42, 33.61], [7.99, 0.0, 32.75], [7.19, 5.62, 32.75], [6.36, 7.21, 31.97], [6.24, 7.4, 31.04]], "largest_force_eV_per_A": 0.019}, "run_times": ["structure search with the learned potential PET-MAD and D3 (222 atoms): 892 s on 16 vCPUs (AMD EPYC).", "r²SCAN+rVV10 potentials and edges of a bulk crystal in our DFT code, 2 runs (2 to 6 atoms): 3 s each on 16 vCPUs (AMD EPYC).", "HSE06 band edges of a bulk crystal in our DFT code, 2 runs (2 to 6 atoms): 4 to 5 s each on 16 vCPUs (AMD EPYC).", "r²SCAN+rVV10 relaxation of a slab in our DFT code, 3 runs (72 to 222 atoms): 23 to 300 s each on 16 vCPUs (AMD EPYC, Intel Xeon).", "r²SCAN+rVV10 single point of a slab in our DFT code (222 atoms): 197 s on 60 vCPUs (AMD EPYC).", "r²SCAN+rVV10 single point of a slab in our DFT code, 2 runs (72 to 150 atoms): 62 to 160 s each on 16 vCPUs (AMD EPYC, Intel Xeon)."]}